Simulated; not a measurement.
{"material": "Pm-3m NdZn(110) on P4₂/nmc HfO₂(100)", "family": "metals on semiconductors and insulators", "design": {"substrate": "HfO2 P4_2/nmc", "film": "NdZn", "fit": 1}, "method": "One abrupt interface between two stoichiometric slabs in vacuum, at 0 K, with the film strained to the substrate. Indices are on the axes of each space group's standard setting. Each crystal was relaxed beforehand in r²SCAN+rVV10 in VASP. The learned potential PET-MAD ranked its faces and endings, and with D3 chose the arrangement, and but for magnetic metals and some other magnets set the film's thinning and inner displacements and each slab's far face, which DFT holds as they are. r²SCAN+rVV10 in our DFT code (PAW, 480 eV, dipole correction) relaxed up to 6 Å on each side of the interface, and the same atoms of each slab alone, for up to three pairs of endings. The values are those of the pair with the highest work of separation less the cost of its two cuts, which is the potential's less what the bare slabs gain in DFT. Band edges are those of the unstrained bulk crystals in HSE06, plus any spin–orbit shift from r²SCAN in VASP, lined up by the atoms' potentials in each slab's middle, and followed to the interface along any field there.", "check_against_measurements": {"summary": "The barriers were compared with published measurements on 249 pairs, whatever face was measured and with a pair's two barriers related by its measured gap, and were 0.45 eV off for electrons and 0.53 for holes (root mean square), with the largest misses on wide gaps. Their differences between two substrates under one metal beat predicting none, though for electrons only narrowly without the gaps of over 5 eV, but those between two metals on one substrate didn't: they were 0.44 eV off against 0.38, though 70% of those measured at 0.2 eV or more had the right sign. The works were compared with those of 62 pairs, mostly from liquid drops on ceramics or glass and then raised by 28% (the median by which the solid metals' calculated surface energies exceed their liquids' measured surface tensions), and were 0.76 J/m² too high on average, most of all on nitrides, SiC and diamond, and their differences were worse than predicting none (1.04 against 0.54 J/m²). The dipole is unchecked. Where two metals' barriers were calculated to differ by 0.65 eV or more, the measured difference was typically a third of that, so a ranking of metals is the calculation's, and may not hold in real contacts. The 25 electron barriers that were calculated at 0.6 eV or less, with 1.5 eV or more for holes, were 0.5 eV too low on average. About a fifth of the library was added after this comparison: most of its magnets, ordered alloys and semimetals, every crystal of over 24 atoms, and those with Pr, Nd or a noble gas. Eleven electron barriers with those metals, seven of them Cr's, were then 0.77 eV off, or 0.43 without Cr on BN, which was 2.2 eV too low. Three more were stopped unfinished.", "properties": {"electron barrier": {"bar": "missed, with an error in a change of substrate of 0.63 eV, against a bar of 0.40 and 1.31 for predicting no change", "least_change_taken_as_resolved": "0.65 eV"}, "hole barrier": {"bar": "missed, with an error in a change of substrate of 0.80 eV, against a bar of 0.40 and 1.71 for predicting no change", "least_change_taken_as_resolved": "0.8 eV"}}, "failed": {"a barrier's change between two metals on one substrate": "an error of 0.44 eV, against a bar of 0.40 and 0.38 for predicting no change", "work of separation": "an error in a change of 1.04 J/m², against a bar of 0.45 and 0.54 for predicting no change"}}, "known_limit": "Against measurements of liquid metals on crystals with a gap, this method's works of separation did worse than predicting no change. They are those of ideal, clean faces, and can be many times the measured ones, above all on diamond, SiC and nitrides.", "warnings": ["The 4f electrons of Nd are held in the core, as for a trivalent atom, by pslibrary's PAW files with an added f projector that was set by agreement with VASP.", "Nothing tests how far the two crystals would react in time, or whether this interface could be grown. Other faces, endings or oxygen contents can give very different values."], "caution": "Some of these results are doubtful; see the notes after them.", "substrate": {"formula": "HfO2", "space_group": "P4_2/nmc", "lattice_lengths_A": [3.564, 3.564, 5.152], "face": "(100)", "cells_in_the_ending": 1, "outer_planes_before_relaxing": "HfO₂, HfO₂ at 1.8 Å", "on_the_relaxed_bare_face": "each element's outermost atom lies at a depth of 0.0 Å for O and 0.3 Å for Hf", "hse06_gap_eV": 6.3, "r2scan_rvv10_gap_without_spin_orbit_coupling_eV": 5.16, "spin_orbit_coupling_included": true, "bare_ionisation_energy_eV": 7.19, "bare_electron_affinity_eV": 0.88}, "film": {"formula": "NdZn", "space_group": "Pm-3m", "lattice_lengths_A": [3.652, 3.652, 3.652], "face": "(110)", "cells_in_the_ending": 1, "outer_planes_before_relaxing": "NdZn, NdZn at 2.6 Å", "on_the_relaxed_bare_face": "each element's outermost atom lies at a depth of 0.0 Å for Nd and 0.0 Å for Zn", "note": "The lattice lengths are the unstrained crystal's, and the bare levels the strained film's.", "bare_work_function_eV": 3.49}, "fit": "1 cell of NdZn(110) on 1 of HfO₂(100), with [001] along [010], in 18.4 Å² and 43 atoms; the film is strained by −0.2% and −2.4% in the plane and +1.8% along its normal", "values": {"electron_barrier_eV": 1.74, "hole_barrier_eV": 4.56, "work_of_separation_J_per_m2": 2.38, "shortest_distance_across_A": 2.39, "interface_dipole_eV": 0.86}, "standard_errors": {}, "definitions": {"electron_barrier_eV": "The substrate's conduction edge less the Fermi level.", "hole_barrier_eV": "The Fermi level less the substrate's valence edge.", "work_of_separation_J_per_m2": "The energy to part the interface into two relaxed slabs, with the film still strained.", "shortest_distance_across_A": "The shortest distance between an atom of the substrate and one of the film.", "interface_dipole_eV": "How far joining raises the film's levels against the substrate's, from where a common vacuum level puts them."}, "search": ["the learned potential PET-MAD, with D3's dispersion, relaxed 32 placings, and has a work of separation of 2.61 J/m² for this one", "HfO₂ ends, before relaxing and in one cell of its face, in HfO₂, HfO₂ at 1.8 Å", "NdZn ends, before relaxing and in one cell of its face, in NdZn, NdZn at 2.6 Å", "the potential has no spin, and was given La in place of Nd"], "other_endings": [], "bonding": "shortest distance across 2.39 Å (Nd–O, the film's atom first); contacts within 1.17 times their covalent radii and 0.7 Å of both atoms' shortest: Nd–O 10.9 per nm² at 2.39–2.45 Å, Zn–Hf 5.4 per nm² at 2.93 Å", "structure": {"cell_A": [[3.564, 0.0, 0.0], [0.0, 5.152, 0.0], [0.0, 0.0, 44.8]], "symbols": "Hf O O Hf O O Hf O O Hf O O Hf O O Hf O O Hf O O Hf O O Hf O O Hf O O Hf O O Nd Zn Nd Zn Nd Zn Nd Zn Nd Zn", "substrate_atoms": 33, "positions_from_the_learned_potential_A": [[3.56, 2.05, 6.98], [1.78, 0.91, 6.64], [1.78, 3.34, 6.71], [1.78, 4.68, 8.25], [0.0, 0.69, 8.5], [3.56, 3.31, 8.54], [0.0, 2.52, 10.47], [1.78, 1.57, 10.46], [1.78, 4.14, 10.31], [1.78, 0.0, 12.15], [0.0, 1.04, 12.15], [0.0, 3.61, 12.15], [0.0, 2.58, 13.93], [1.78, 1.54, 13.93], [1.78, 4.11, 13.93], [1.78, 0.0, 15.71], [0.0, 1.04, 15.71], [0.0, 3.61, 15.71], [0.0, 2.58, 17.49], [1.78, 1.54, 17.49], [1.78, 4.11, 17.49], [1.78, 0.0, 19.28], [0.0, 1.04, 19.28], [0.0, 3.61, 19.28], [0.0, 2.54, 20.99], [1.78, 1.51, 21.11], [1.78, 4.09, 21.07], [1.78, 5.0, 22.93], [3.56, 0.95, 22.93], [0.0, 3.56, 22.83], [0.0, 2.4, 24.51], [1.78, 1.25, 24.72], [1.78, 3.77, 24.66], [1.78, 4.98, 38.16], [0.0, 2.4, 37.81], [1.78, 2.42, 35.23], [0.01, 5.0, 35.57], [1.78, 4.99, 32.62], [3.56, 2.42, 32.62], [1.77, 2.41, 30.04], [0.0, 4.98, 29.45], [1.78, 5.01, 26.71], [3.56, 2.46, 27.56]], "relaxed_positions_A": [[3.56, 2.05, 6.98], [1.78, 0.91, 6.64], [1.78, 3.34, 6.71], [1.78, 4.68, 8.25], [0.0, 0.69, 8.5], [3.56, 3.31, 8.54], [0.0, 2.52, 10.47], [1.78, 1.57, 10.46], [1.78, 4.14, 10.31], [1.78, 0.0, 12.15], [0.0, 1.04, 12.15], [0.0, 3.61, 12.15], [0.0, 2.58, 13.93], [1.78, 1.54, 13.93], [1.78, 4.11, 13.93], [1.78, 0.0, 15.71], [0.0, 1.04, 15.71], [0.0, 3.61, 15.71], [0.0, 2.58, 17.49], [1.78, 1.54, 17.49], [1.78, 4.11, 17.49], [1.78, 0.0, 19.28], [0.0, 1.04, 19.28], [0.0, 3.61, 19.28], [0.0, 2.55, 21.02], [1.78, 1.55, 21.04], [1.78, 4.13, 21.07], [1.78, 5.0, 22.96], [3.56, 0.97, 22.88], [-0.0, 3.57, 22.84], [-0.0, 2.4, 24.53], [1.78, 1.24, 24.68], [1.78, 3.78, 24.66], [1.78, 4.97, 37.95], [0.0, 2.39, 37.61], [1.78, 2.41, 35.02], [0.01, 4.99, 35.37], [1.78, 4.99, 32.41], [3.56, 2.41, 32.41], [1.78, 2.37, 29.88], [-0.0, 4.94, 29.41], [1.78, 5.02, 26.7], [3.56, 2.46, 27.46]], "largest_force_eV_per_A": 0.021}, "notes_on_the_results": {"warnings": ["In the joined cell, through much of the slab of NdZn, some distances between neighbours have changed by about 0.3 Å beyond any strain, so it may no longer have the structure that is named."]}, "run_times": ["structure search with the learned potential PET-MAD and D3 (43 atoms): 116 s on 16 vCPUs (AMD EPYC).", "r²SCAN+rVV10 potentials and edges of a bulk crystal in our DFT code (6 atoms): 4 s on 16 vCPUs (AMD EPYC).", "HSE06 band edges of a bulk crystal in our DFT code (6 atoms): 7 s on 16 vCPUs (AMD EPYC).", "r²SCAN+rVV10 relaxation of a slab in our DFT code, 3 runs (10 to 43 atoms): 26 to 202 s each on 16 vCPUs (AMD EPYC, Intel Xeon).", "r²SCAN+rVV10 single point of a slab in our DFT code, 3 runs (10 to 43 atoms): 17 to 83 s each on 16 vCPUs (AMD EPYC, Intel Xeon)."]}